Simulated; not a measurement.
{"formula": "LiP2", "space_group": "P2_1/c", "property": "band gap", "method": {"name": "HSE06, without phonons or spin–orbit coupling, but for the values that name the coupling", "program": "dft", "known_error": "In our tests on 150 semiconductors to which it gave 1 to 4 eV, HSE06 missed the measured gap by 0.3 eV on average, and was up to about 1 eV too narrow in ionic ones."}, "notes": ["HSE06's band edges were sought on its k-mesh, at points where the ground state's bands lie at or near their edges, and where its own levels pointed to a narrower gap. So a place that symmetry doesn't fix is usually taken from those bands, and is only rough.", "Coordinates of k are in the reciprocal axes of the conventional cell."], "caution": "The crystal's structure or ground state is in some doubt; see the notes after the results.", "values": {"band_gap_eV": 1.83, "gap_type": "indirect", "valence_top_at": "near k = (0.02, 0.35, −0.01)", "conduction_bottom_at": "near k = (0, 0, 0.23)", "least_direct_gap_eV": 2.23, "least_direct_gap_at": "near k = (0.01, 0, −0.18)", "band_gap_with_spin_orbit_eV": 1.83}, "structure": {"cell": {"a": 6.128, "b": 5.11, "c": 7.771, "beta": 113.75}, "sites": [["Li", "4e", 0.1472, 0.0465, 0.4059], ["P", "4e", 0.273, 0.7393, 0.6949], ["P", "4e", 0.409, 0.0886, 0.0861]], "relaxed_in": "r²SCAN", "starting_structure": "a guess, made by putting other elements into another crystal's structure, and relaxing or resizing it with learned potentials"}, "ground_state": {"method": "r²SCAN", "program": "dft", "energy_above_hull_meV_per_atom": 0, "band_gap_eV": 1.34, "magnetic_order": "none"}, "notes_on_the_results": {"notes": ["Spin–orbit coupling doesn't change the gap in r²SCAN on this structure, and so is taken not to change HSE06's.", "The remaining notes are on the crystal's structure and ground state.", "Learned potentials relaxed some other structures of this formula and put them higher, and DFT didn't calculate them, so one may still be lower."]}, "run_times": {"this_property": ["HSE06 single point with band energies (12 atoms, 72 k-points, bands at 8 k-points): 17 s on 16 vCPUs (Intel Xeon).", "r²SCAN+SOC single point with band energies (12 atoms, 48 k-points, with a search for the band edges over many further k-points): 18 s on 16 vCPUs (Intel Xeon).", "Together these used 9.3 vCPU-minutes.", "Of these, the runs added for a study of the band edges with spin–orbit coupling (methods run: r²SCAN+SOC) used 4.8 vCPU-minutes.", "A calculation may also rest on runs that weren't added for it."]}}